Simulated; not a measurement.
{"formula": "BaSb2O4", "space_group": "C2/m", "property": "pair of antisites", "of": {"defect": "Ba and Sb on each other's sites", "charge": 0}, "method": {"name": "r²SCAN+rVV10 supercell, relaxed in a fixed cell", "program": "dft", "known_error": "It wasn't checked against measurement; in our tests larger cells changed it by up to 0.52 eV, and may change it by more where the two atoms aren't neighbours or leave their sites."}, "notes": ["Two nearby atoms of unlike elements, from among Ba and Sb, were exchanged in a supercell of 84 atoms that repeats every 12.7 Å, and all atoms were relaxed in the fixed cell.", "Only the neutral defect was calculated, though in a crystal with a gap a charged one may cost less.", "An element's sites are numbered in the order in which the structure lists them.", "The values leave out spin–orbit coupling.", "The remaining notes are on the crystal's structure and ground state.", "The gap in r²SCAN+rVV10 is typically 20 to 30% too narrow, by our tests."], "structure": {"cell": {"a": 19.616, "b": 4.231, "c": 7, "beta": 95.86}, "sites": [["Ba", "4i", 0.2485, 0, 0.2486], ["Sb", "4i", 0.0901, 0, 0.7978], ["Sb", "4i", 0.4104, 0, 0.5788], ["O", "4i", 0.0959, 0, 0.5105], ["O", "4i", 0.185, 0, 0.8947], ["O", "4i", 0.3153, 0, 0.6173], ["O", "4i", 0.398, 0, 0.2879]], "relaxed_in": "r²SCAN+rVV10", "starting_structure": "a guess, made by putting other elements into another crystal's structure, and relaxing or resizing it with learned potentials"}, "values": {"energy_to_exchange_two_nearby_atoms_eV": 1.53}, "ground_state": {"method": "r²SCAN+rVV10", "program": "dft", "energy_above_hull_meV_per_atom": 7, "magnetic_order": "none"}, "notes_on_the_results": {"notes": ["The cheapest pair is Ba–Sb1 (4.20 Å), whose exchange takes 1.53 eV.", "The mean distance to the atoms that were nearest to each site goes from 2.74 to 2.57 Å with Sb on Ba's site (7 O, which end at 1.92 to 3.40 Å) and from 1.97 to 2.59 Å with Ba on Sb1's site (2 O). Those atoms are each site's nearest before the swap, and needn't be so afterwards. The distances that shorten by 0.4 Å or more, to under 3.6 Å, are 1 O–Sb from 2.66 to 1.92 Å, 2 O–Sb from 2.73 to 2.20 Å, 2 O–O from 3.52 to 2.88 Å, 2 O–O from 4.02 to 3.33 Å and 1 O–O from 4.23 to 3.50 Å. In all, 1 Ba and 2 O move by 0.6 to 0.7 Å.", "The crystal's gap in r²SCAN+rVV10 is 3.27 eV, and the swap leaves 4.0 electrons in it, about 0.3 eV above the valence band. Further filled levels lie up to about 0.1 eV above the valence band.", "A learned potential (PET-OMat) gave DFT its first guesses, and found no other low minimum by pushing the atoms around this pair, leaving aside any in which it goes back. Also relaxed: Ba–Sb2 (4.05 Å), 0.29 eV higher; Ba–Sb1 (3.85 Å), 0.36 eV higher; Ba–Sb2 (3.73 Å), 0.55 eV higher."]}, "run_times": {"this_property": ["The learned potential PET-OMat, relaxations of a supercell with an antisite pair (84 atoms, 4 defect positions): 95 s on 16 vCPUs (Intel Xeon).", "r²SCAN+rVV10 relaxation in a fixed cell, 5 runs (84 atoms, 4 k-points): from 45 s (8 steps) to 75 s (6 steps) on 16 vCPUs (Intel Xeon), summing to 4.8 min.", "r²SCAN+rVV10 single point, 10 runs: from 12 s (14 atoms, 96 k-points) to 69 s (84 atoms, 4 k-points, spin-polarised) on 16 vCPUs (Intel Xeon), summing to 8.1 min.", "r²SCAN+rVV10 single point (14 atoms, 24 k-points): 12 s on 4 vCPUs (Intel Xeon).", "Together these used 3.9 vCPU-hours.", "Its runs, timed or not, include those on the perfect crystal."]}}